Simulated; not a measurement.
{"series": "Adsorption of H2 on monoclinic HfO₂(001)", "what_changes": "how the surface is ended", "about": "These values are gathered from the members' own records, and the series may have further members that aren't given here. A pair of members is compared in the methods that have both. The methods disagree on it if two put it in opposite orders, each by more than any stated margin, and it's otherwise too close to tell if one is within that margin. Signs are counted likewise. A percentage is null where the mean size is within the margin. Agreement between methods doesn't show that they're right.", "quantities": [{"quantity": "adsorption energy, in eV", "methods_and_checks": ["Plane-wave PAW DFT, with one adsorbate in a periodic slab's cell. A learned potential proposed the poses, r²SCAN+rVV10 relaxed the best, and the other functionals took its lowest structure, which they relaxed again on metals and left as it was elsewhere, so another form may be lower in them. Each value is for the lowest structure found in which the adsorbate stays whole, counted from the clean slab and the free adsorbate, and is negative for binding. A member that reacted in every start, or in effect in its lowest structure, is missing. Reactions weren't searched for and no barrier was calculated, so a member with no remark on a lower product may be only metastable too. Members can also differ in their cell, as each one's coverage shows, and unlike surfaces in their slab's thickness and in how fully they're ended."], "members": [{"member": "bare monoclinic HfO₂(001)", "note": "0.9 per nm²; H partly bonded to the surface's Hf at 2.43 Å; counted from a metastable form of the clean slab", "r²SCAN+rVV10": -0.27, "rev-vdW-DF2": -0.17, "RPBE-D3": -0.15, "HSE06-D3": -0.26, "ωB97M-V": -0.27}, {"member": "fluorinated monoclinic HfO₂(001), with 7.6 bridging F per nm²", "note": "0.9 per nm²; H partly bonded to the surface's Hf at 2.46 Å; counted from a metastable form of the clean slab; its class is unchecked against measurements", "r²SCAN+rVV10": -0.22, "rev-vdW-DF2": -0.16, "RPBE-D3": -0.14, "HSE06-D3": -0.21, "ωB97M-V": -0.22}, {"member": "aminated monoclinic HfO₂(001), with 3.8 bridging NH₂ and 3.8 bridging OH per nm²", "note": "0.9 per nm²; no bond to the surface; counted from a metastable form of the clean slab; its class is unchecked against measurements", "r²SCAN+rVV10": -0.13, "rev-vdW-DF2": -0.09, "RPBE-D3": -0.13, "HSE06-D3": -0.14, "ωB97M-V": -0.15}, {"member": "hydroxylated monoclinic HfO₂(001), with 7.6 bridging OH per nm²", "note": "0.9 per nm²; no bond to the surface; its class is unchecked against measurements", "r²SCAN+rVV10": -0.13, "rev-vdW-DF2": -0.09, "RPBE-D3": -0.13, "HSE06-D3": -0.13, "ωB97M-V": -0.14}], "agreement": {"margin": 0.05, "all methods": {"on_each_member's_sign": {"agree": 4, "disagree": 0}, "on_each_pair's_order": {"agree": 0, "disagree": 0, "too_close_to_tell": 6}}, "rev-vdW-DF2 against r²SCAN+rVV10": {"on_each_member's_sign": {"agree": 4, "disagree": 0}, "on_each_pair's_order": {"agree": 4, "disagree": 0, "too_close_to_tell": 2}, "mean_difference": 0.06, "mean_absolute_difference_as_percent_of_the_mean_size": 32.0, "mean_absolute_difference_in_changes_between_members_as_percent_of_their_mean_size": 39.2}, "RPBE-D3 against r²SCAN+rVV10": {"on_each_member's_sign": {"agree": 4, "disagree": 0}, "on_each_pair's_order": {"agree": 0, "disagree": 0, "too_close_to_tell": 6}, "mean_difference": 0.05, "mean_absolute_difference_as_percent_of_the_mean_size": 26.7, "mean_absolute_difference_in_changes_between_members_as_percent_of_their_mean_size": 86.3}, "HSE06-D3 against r²SCAN+rVV10": {"on_each_member's_sign": {"agree": 4, "disagree": 0}, "on_each_pair's_order": {"agree": 4, "disagree": 0, "too_close_to_tell": 2}, "mean_difference": 0.0025, "mean_absolute_difference_as_percent_of_the_mean_size": 4.0, "mean_absolute_difference_in_changes_between_members_as_percent_of_their_mean_size": 13.7}, "ωB97M-V against r²SCAN+rVV10": {"on_each_member's_sign": {"agree": 4, "disagree": 0}, "on_each_pair's_order": {"agree": 4, "disagree": 0, "too_close_to_tell": 2}, "mean_difference": -0.0075, "mean_absolute_difference_as_percent_of_the_mean_size": 4.0, "mean_absolute_difference_in_changes_between_members_as_percent_of_their_mean_size": 13.7}}}]}